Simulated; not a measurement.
{"reaction": "Ru(CH2CHCHCH2)(PhEt) + H → Ru(cyclo[C(CHCH3)CHCHCHCHCH])(CH2CHCHCH2) + H2", "what": "Abstraction in the gas: H takes H from C.", "abbreviations": {"PhEt": "ethylbenzene, C8H10", "CH2CHCHCH2": "butadiene"}, "about": "One reaction of two uncharged molecules in the gas. The first is a precursor for atomic layer or chemical vapour deposition, a fragment of one or the product of its earlier exchanges, and the other a co-reactant, etchant, by-product or radical that it may meet. Such reactions run where doses overlap, and are only analogues of those on a surface. The reaction was listed by rule, so the same pair may react faster in another way, and its molecules may never have been made. Each is taken as a monomer, though some, such as BH3 and many of Al's, dimerise. Formulas show which atoms are joined, and no multiple bonds.", "method": {"program": "PySCF 2.15.1, in Gaussian basis sets with density fitting. Elements beyond Kr have scalar-relativistic core potentials, and lighter ones no relativity.", "search": "The learned potential OrbMol-v2 searched each molecule's shapes, conformers and spins. It sought the path from random guesses with the bonds half made, and by drawing the free molecules together, and followed each saddle down on both sides. Isomers of one complex are taken to interconvert freely.", "structures": "The lowest few forms of each molecule and the lowest path's saddles were relaxed in ωB97X-D3(BJ), in def2-TZVP with def2-SVP on C and H. So were that path's intermediates, and the reactants' complex and the deepest one where the potential binds them by over 34 kJ/mol, in one whole spin. That functional also gave the harmonic vibrations (by finite differences), the dipoles, the Mayer bond orders and the Hirshfeld charges, whose free atoms are spherical, spin-restricted Hartree–Fock ones.", "energies": "Single points on those structures in def2-TZVPD, with no counterpoise correction. ωB97M-V is the main method, and each molecule has the spin that is lowest in it. Open shells are unrestricted, and so is a singlet saddle, pair's complex or molecule with a partly filled d shell, where ωB97X-D3(BJ) finds that lower. Those states were tested for stability only in that functional, from which the others start. The d⁰ molecules of Cr, Ru and Os were tested too, unless a doubt says otherwise, but are taken as open shells only where all four functionals prefer that by 8 kJ/mol or more, since exact exchange favours it. Other singlet molecules are restricted and untested. r²SCAN has no exact exchange, and usually puts barriers too low. Spin–orbit coupling is left out, but for the levels of free O, OH and halogen atoms, which are from separate first-order PBE0 runs in our DFT code.", "thermal_terms": "Ideal gases at 1 bar, of rigid rotors with unscaled harmonic vibrations, each in one conformer. The entropy of modes under about 100 cm⁻¹ is damped by Grimme's formula. All the methods share these terms.", "rates": "Transition-state theory from the free reactants over each saddle, with Eckart's tunnelling. That is in series with their meeting, as hard spheres 5 Å across, and with the products' parting, by detailed balance with such a meeting (or for a single product, with its falling apart at kT/h). They're forward rates, in the limit of high pressure, with any complex in a steady state. An error of 10 kJ/mol changes one eightfold at 300 °C. The shared entropies' error can be tenfold too, and isn't in the spread."}, "known_errors": ["Against measurements on small molecules, ωB97M-V missed three of our five marks. Its reaction enthalpies are off by 7 kJ/mol on average (8%) in 27 cases with no transition metal, which passed, and by 20 (24%) in 14 with one, which missed. Its 16 rates of abstraction are off threefold on average, which passed. Its 12 other rates are off twentyfold, and their changes between like cases by 106%, which missed. The worst are its only two of transition metals: Ti(NMe2)4 with NH3 is ten million times too slow, for no known reason, and Fe(CO)4 with H2, which changes spin, 20,000 times too fast. Its 20 activation energies are off by 7 kJ/mol (42%), which missed. In that order CCSD(T), which lacks that Ti case, is off by 6%, 16%, elevenfold, eightfold and 21%. Four more cases have no calculated rate. Nearly all the rates are of silanes and germanes, and none is of Mo, W, Ru, Rh or Ir, nor of an exchange between centres, a silylation, an addition to an oxo or a transfer of O.", "In 47 random cases with a rate, most of them small, a separate search from other random starts gave one over ten times higher in 1 (2%), by 300,000 times, and over ten times lower in 2.", "DFT refines only the potential's lowest saddle for a stage, unless that fails. "], "molecules": {"Ru(CH2CHCHCH2)(PhEt)": {"spin": "singlet", "reacting_bonds": ["C–H 1.10 Å, order 0.94"], "charges_e": ["Ru +0.32", "C -0.07"], "dipole_D": 2.41, "symmetry_number": 1}, "H": {"spin": "doublet", "dipole_D": 0.0, "symmetry_number": 1}, "Ru(cyclo[C(CHCH3)CHCHCHCHCH])(CH2CHCHCH2)": {"spin": "doublet", "charges_e": ["Ru +0.33"], "dipole_D": 1.99, "symmetry_number": 1}, "H2": {"spin": "singlet", "reacting_bonds": ["H–H 0.76 Å, order 1.00"], "dipole_D": 0.0, "symmetry_number": 2}}, "reaction_enthalpy_at_298_K_kJ_mol": {"ωB97M-V": -53.7, "PW6B95-D3(BJ)": -67.2, "PBE0-D3(BJ)": -57.4, "r²SCAN-D4": -79.4, "range": "25.7 kJ/mol, 40% of their mean size", "signs": "agree"}, "of_which_zero_point_kJ_mol": -10.6, "reaction_entropy_at_298_K_J_mol_K": 22.2, "ωB97M-V_reaction_free_energy_at_1_bar_kJ_mol": {"100 °C": -62.2, "200 °C": -64.9, "300 °C": -67.8, "400 °C": -70.8}, "paths": [{"whole_spin": "doublet", "tries": 224, "path": "The lowest found. A lower one may exist.", "stages": [{"saddle_between": "the reactants' complex and the products' complex, by descents on the potential, whose saddle is like this one", "imaginary_mode_cm-1": "1410i", "enthalpy_over_the_free_reactants_at_298_K_kJ_mol": {"ωB97M-V": 21.0, "PW6B95-D3(BJ)": 9.1, "PBE0-D3(BJ)": 5.7, "r²SCAN-D4": -11.5, "range": "32.5 kJ/mol, 275% of their mean size", "signs": "differ"}, "of_which_zero_point_kJ_mol": -7.2, "entropy_at_298_K_J_mol_K": -96.0, "parting": ["C–H 1.29 Å, order 0.54"], "forming": ["H–H 1.00 Å, order 0.44"], "charge_on_the_first_reactants_atoms_e": 0.03, "spin_on_them": 0.52, "structure_Å": "Ru 0.00 0.00 0.00; C 1.39 1.62 0.04; H 2.46 1.39 -0.02; H 1.09 2.45 -0.61; C 0.77 1.46 1.32; H 1.31 1.18 2.23; C -0.66 1.51 1.33; H -1.22 1.26 2.24; C -1.29 1.71 0.05; H -2.38 1.55 0.02; H -0.94 2.51 -0.61; C -0.32 -2.00 3.35; H 0.07 -2.35 4.32; H -1.33 -2.43 3.23; H -0.42 -0.91 3.39; C 0.61 -2.41 2.23; H 0.62 -3.70 2.24; H 1.67 -2.18 2.45; C 0.26 -2.01 0.84; C 1.29 -1.77 -0.11; H 2.34 -1.84 0.20; C 0.99 -1.35 -1.44; H 1.80 -1.10 -2.12; C -0.35 -1.16 -1.84; H -0.59 -0.80 -2.84; C -1.39 -1.43 -0.90; H -2.43 -1.23 -1.17; C -1.10 -1.89 0.41; H -1.92 -2.05 1.11; H 0.58 -4.70 2.29"}], "lowest_complexes_found": [{"what": "the reactants' complex", "enthalpy_over_the_free_reactants_at_298_K_kJ_mol": {"ωB97M-V": -81.9, "PW6B95-D3(BJ)": -78.9, "PBE0-D3(BJ)": -80.6, "r²SCAN-D4": -95.0, "range": "16.1 kJ/mol, 19% of their mean size", "signs": "agree"}, "entropy_at_298_K_J_mol_K": -95.5, "parting": ["C–H 1.10 Å, order 0.94"], "forming": ["H–H 4.15 Å, order 0.00"], "other_bonds_between_the_two": ["Ru–H 1.62 Å, order 0.82"], "charge_on_the_first_reactants_atoms_e": 0.11, "spin_on_them": 0.91}]}], "rates": {"°C": [100, 200, 300, 400], "log10_rate_constant_cm3_per_molecule_and_s": {"ωB97M-V": [-13.8, -13.2, -12.8, -12.4], "PW6B95-D3(BJ)": [-12.3, -12.0, -11.7, -11.5], "PBE0-D3(BJ)": [-11.8, -11.6, -11.4, -11.3], "r²SCAN-D4": [-9.8, -10.0, -10.1, -10.1], "range": [4.0, 3.2, 2.7, 2.3]}, "ωB97M-V_log10_chance_per_collision": [-5.1, -4.6, -4.2, -3.9], "ωB97M-V_limited_at_300_°C_by": "a saddle", "ωB97M-V_tunnelling_factor_at_the_highest_saddle": [3.6, 2.2, 1.7, 1.5]}, "run_times": ["search over shapes, conformers and spins, with the learned potential OrbMol-v2, 2 runs (28 to 29 atoms): 125 to 184 s each on 16 vCPUs (AMD EPYC, Intel Xeon).", "ωB97X-D3(BJ) relaxations and vibrations, and single points in four functionals, in PySCF, 2 runs (28 to 29 atoms): 4,377 to 9,138 s each on 8 vCPUs (AMD EPYC).", "ωB97X-D3(BJ) relaxations and vibrations, and single points in four functionals, in PySCF, 2 runs (1 to 2 atoms): 3 to 8 s each on 4 vCPUs (AMD EPYC).", "search over shapes, conformers and spins, with the learned potential OrbMol-v2 (2 atoms): 12 s on 4 vCPUs (Intel Xeon).", "search for a reaction's path, with the learned potential OrbMol-v2, 2 runs (30 atoms): 653 to 1,403 s each on 16 vCPUs (AMD EPYC, Intel Xeon).", "ωB97X-D3(BJ) saddle search and vibrations, and single points in four functionals, in PySCF (30 atoms): 3,104 s on 16 vCPUs (AMD EPYC).", "ωB97X-D3(BJ) relaxation of a complex, its vibrations, and single points in four functionals, in PySCF (30 atoms): 5,974 s on 16 vCPUs (AMD EPYC)."]}